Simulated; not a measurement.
{"material": "Ccce AuSn₄(001) on Fm-3m CaF₂(111)", "family": "metals on semiconductors and insulators", "design": {"substrate": "CaF2", "film": "AuSn4", "fit": 1}, "method": "One abrupt interface between two stoichiometric slabs in vacuum, at 0 K, with the film strained to the substrate. Each crystal was relaxed beforehand in r²SCAN+rVV10 in VASP. The learned potential PET-MAD ranked its faces and endings, and with D3 chose the arrangement, and but for a ferromagnet set the film's thinning and inner displacements and each slab's far face, which DFT holds as they are. r²SCAN+rVV10 in our DFT code (PAW, 480 eV, dipole correction) relaxed up to 6 Å on each side of the interface, and the same atoms of each slab alone, for up to three pairs of endings. The values are those of the pair with the highest work of separation less what its two cuts cost in the potential. Band edges are those of the unstrained bulk crystals in HSE06, plus any spin–orbit shift from r²SCAN in VASP, lined up by the atoms' potentials in each slab's middle, and followed to the interface along any field there.", "check_against_measurements": {"summary": "The barriers were compared with published measurements on 249 pairs, whatever face was measured and with a pair's two barriers related by its measured gap, and were 0.45 eV off for electrons and 0.53 for holes (root mean square), with the largest misses on wide gaps. Their differences between two substrates under one metal beat predicting none, though for electrons only narrowly without the gaps of over 5 eV, but those between two metals on one substrate didn't: they were 0.44 eV off against 0.38, though 70% of those measured at 0.2 eV or more had the right sign. The works were compared with those of 62 pairs, mostly from liquid drops on ceramics or glass and then raised by 28% (the median by which the solid metals' calculated surface energies exceed their liquids' measured surface tensions), and were 0.76 J/m² too high on average, most of all on nitrides, SiC and diamond, and their differences were worse than predicting none (1.04 against 0.54 J/m²). The dipole is unchecked. Where two metals' barriers were calculated to differ by 0.65 eV or more, the measured difference was typically a third of that, so a ranking of metals is the calculation's, and may not hold in real contacts. The 25 electron barriers that were calculated at 0.6 eV or less, with 1.5 eV or more for holes, were 0.5 eV too low on average. About a fifth of the library was added after this comparison: most of its magnets, ordered alloys and semimetals, every crystal of over 24 atoms, and those with Pr, Nd or a noble gas. Eleven electron barriers with those metals, seven of them Cr's, were then 0.77 eV off, or 0.43 without Cr on BN, which was 2.2 eV too low. Three more were stopped unfinished.", "properties": {"electron barrier": {"bar": "missed, with an error in a change of substrate of 0.63 eV, against a bar of 0.40 and 1.31 for predicting no change", "least_change_taken_as_resolved": "0.65 eV"}, "hole barrier": {"bar": "missed, with an error in a change of substrate of 0.80 eV, against a bar of 0.40 and 1.71 for predicting no change", "least_change_taken_as_resolved": "0.8 eV"}}, "failed": {"a barrier's change between two metals on one substrate": "an error of 0.44 eV, against a bar of 0.40 and 0.38 for predicting no change", "work of separation": "an error in a change of 1.04 J/m², against a bar of 0.45 and 0.54 for predicting no change"}}, "known_limit": "Against measurements of liquid metals on crystals with a gap, this method's works of separation did worse than predicting no change. They are those of ideal, clean faces, and can be many times the measured ones, above all on diamond, SiC and nitrides. Our DFT code often warns that a k-mesh, which is shifted off Γ, lacks the crystal's symmetry. For 107 bulk crystals with that warning, the HSE06 gaps were within 0.1 eV of VASP's. Its effect on the slabs is untested.", "warnings": ["Nothing tests whether the two crystals would react, or whether this interface could be grown. Other faces, endings or oxygen contents can give very different values."], "substrate": {"formula": "CaF2", "space_group": "Fm-3m", "lattice_lengths_A": [5.427, 5.427, 5.427], "face": "(111)", "cells_in_the_ending": 1, "outer_planes_before_relaxing": "F, Ca at 0.8 Å, F at 1.6 Å", "hse06_gap_eV": 9.49, "spin_orbit_coupling_included": false, "bare_ionisation_energy_eV": 9.65, "bare_electron_affinity_eV": 0.16}, "film": {"formula": "AuSn4", "space_group": "Ccce", "lattice_lengths_A": [6.533, 11.803, 6.516], "face": "(001)", "cells_in_the_ending": 1, "outer_planes_before_relaxing": "Sn₂, Au at 1.1 Å, Sn₂ at 2.2 Å", "bare_work_function_eV": 4.4}, "fit": "1 cell of AuSn₄(001) on 3 of CaF₂(111), with [110] along [1-21], in 38.3 Å² and 74 atoms; the film is strained by +1.7% and −2.5% in the plane and +0.6% along its normal", "values": {"electron_barrier_eV": 3.62, "hole_barrier_eV": 5.88, "work_of_separation_J_per_m2": 0.22, "shortest_distance_across_A": 2.86, "interface_dipole_eV": 0.62}, "standard_errors": {}, "definitions": {"electron_barrier_eV": "The substrate's conduction edge less the Fermi level.", "hole_barrier_eV": "The Fermi level less the substrate's valence edge.", "work_of_separation_J_per_m2": "The energy to part the interface into two relaxed slabs, with the film still strained.", "shortest_distance_across_A": "The shortest distance between an atom of the substrate and one of the film.", "interface_dipole_eV": "How far joining raises the film's levels against the substrate's, from where a common vacuum level puts them."}, "search": ["the learned potential PET-MAD, with D3's dispersion, relaxed 32 placings, and has a work of separation of 0.38 J/m² for this one", "CaF₂ ends, before relaxing and in one cell of its face, in F, Ca at 0.8 Å, F at 1.6 Å", "AuSn₄ ends, before relaxing and in one cell of its face, in Sn₂, Au at 1.1 Å, Sn₂ at 2.2 Å"], "other_endings": [], "bonding": "shortest distance across 2.86 Å (Sn–F, the film's atom first); contacts within 1.17 times their covalent radii and 0.7 Å of both atoms' shortest: none", "structure": {"cell_A": [[0.0, 6.647, 0.0], [-5.756, -3.323, 0.0], [0.0, 0.0, 44.8]], "symbols": "F Ca F F Ca F F Ca F F Ca F F Ca F F Ca F F Ca F F Ca F F Ca F F Ca F F Ca F F Ca F F Ca F F Ca F F Ca F F Ca F F Ca F F Ca F Sn Sn Au Sn Sn Sn Sn Au Sn Sn Sn Sn Au Sn Sn Sn Sn Au Sn Sn", "substrate_atoms": 54, "positions_from_the_learned_potential_A": [[-3.83, 0.0, 6.63], [-1.92, 1.11, 7.44], [-3.83, 2.22, 8.23], [-1.92, 1.11, 9.77], [-3.84, 2.21, 10.55], [-3.84, -0.0, 11.34], [-3.84, 2.22, 12.91], [-3.84, 0.0, 13.7], [-1.92, 1.11, 14.48], [-3.84, 0.0, 16.05], [-1.92, 1.11, 16.83], [-3.84, 2.22, 17.61], [-1.92, 1.11, 19.21], [-3.84, 2.22, 19.94], [-3.81, -0.0, 20.78], [-3.87, 2.2, 22.35], [-3.79, 0.0, 23.06], [-1.91, 1.12, 23.93], [-5.75, 3.33, 6.63], [-3.84, 4.43, 7.44], [-5.75, -1.11, 8.23], [-3.84, 4.43, 9.77], [-0.0, 2.21, 10.55], [-5.76, 3.32, 11.34], [-5.76, -1.11, 12.91], [0.0, 0.0, 13.7], [-3.84, 4.43, 14.48], [0.0, 0.0, 16.05], [-3.84, 4.43, 16.83], [-5.76, -1.11, 17.61], [-3.83, 4.43, 19.22], [-5.75, -1.11, 19.94], [-0.0, 0.02, 20.8], [-5.74, -1.06, 22.35], [-0.01, 0.03, 23.09], [-3.84, 4.43, 23.9], [-1.91, 3.33, 6.63], [-5.75, 1.11, 7.44], [-1.91, 5.54, 8.23], [-5.76, 1.11, 9.77], [-1.92, -1.11, 10.55], [-1.92, 3.32, 11.34], [-1.92, 5.54, 12.91], [-1.92, 3.32, 13.7], [-5.76, 1.11, 14.48], [-1.92, 3.32, 16.05], [-5.76, 1.11, 16.83], [-1.92, 5.54, 17.61], [-5.75, 1.11, 19.23], [-1.91, 5.54, 19.94], [-1.93, 3.31, 20.79], [-1.88, 5.51, 22.35], [-1.93, 3.29, 23.08], [-0.0, 4.42, 24.09], [-0.5, 0.29, 38.17], [-2.78, 2.64, 38.17], [-1.65, 4.79, 36.92], [-4.4, -1.71, 36.23], [-4.65, 1.33, 36.23], [-1.4, 0.04, 34.93], [-1.91, 2.89, 34.93], [-4.53, 3.13, 33.93], [-3.33, -1.1, 32.85], [-5.73, 0.72, 32.85], [-0.45, 0.56, 31.73], [-2.86, 2.38, 31.73], [-1.69, 4.78, 30.65], [-4.31, -1.64, 29.57], [-4.78, 1.23, 29.75], [-1.48, -0.13, 28.32], [-1.8, 2.89, 28.38], [-4.53, 3.01, 27.62], [-3.37, -1.51, 26.42], [-5.49, 0.73, 26.5]], "relaxed_positions_A": [[-3.83, 0.0, 6.63], [-1.92, 1.11, 7.44], [-3.83, 2.22, 8.23], [-1.92, 1.11, 9.77], [-3.84, 2.21, 10.55], [-3.84, -0.0, 11.34], [-3.84, 2.22, 12.91], [-3.84, 0.0, 13.7], [-1.92, 1.11, 14.48], [-3.84, 0.0, 16.05], [-1.92, 1.11, 16.83], [-3.84, 2.22, 17.61], [-1.93, 1.1, 19.18], [-3.85, 2.2, 19.96], [-3.84, -0.02, 20.74], [-3.87, 2.16, 22.29], [-3.84, -0.02, 23.08], [-1.93, 1.1, 23.87], [-5.75, 3.33, 6.63], [-3.84, 4.43, 7.44], [-5.75, -1.11, 8.23], [-3.84, 4.43, 9.77], [-0.0, 2.21, 10.55], [-5.76, 3.32, 11.34], [-5.76, -1.11, 12.91], [0.0, 0.0, 13.7], [-3.84, 4.43, 14.48], [0.0, 0.0, 16.05], [-3.84, 4.43, 16.83], [-5.76, -1.11, 17.61], [-3.85, 4.42, 19.17], [-5.77, -1.12, 19.96], [-0.01, -0.0, 20.75], [-5.79, -1.1, 22.29], [-0.04, -0.01, 23.09], [-3.88, 4.39, 23.77], [-1.91, 3.33, 6.63], [-5.75, 1.11, 7.44], [-1.91, 5.54, 8.23], [-5.76, 1.11, 9.77], [-1.92, -1.11, 10.55], [-1.92, 3.32, 11.34], [-1.92, 5.54, 12.91], [-1.92, 3.32, 13.7], [-5.76, 1.11, 14.48], [-1.92, 3.32, 16.05], [-5.76, 1.11, 16.83], [-1.92, 5.54, 17.61], [-5.77, 1.1, 19.18], [-1.93, 5.53, 19.96], [-1.94, 3.31, 20.75], [-1.92, 5.52, 22.29], [-1.95, 3.29, 23.07], [-0.03, 4.41, 23.93], [-0.39, 0.39, 38.27], [-2.67, 2.73, 38.28], [-1.54, 4.88, 37.03], [-4.29, -1.62, 36.34], [-4.54, 1.43, 36.34], [-1.29, 0.14, 35.03], [-1.8, 2.98, 35.03], [-4.42, 3.22, 34.03], [-3.22, -1.01, 32.95], [-5.62, 0.81, 32.95], [-0.34, 0.65, 31.83], [-2.74, 2.47, 31.83], [-1.59, 4.9, 30.73], [-4.21, -1.52, 29.67], [-4.68, 1.34, 29.86], [-1.39, -0.04, 28.4], [-1.68, 2.99, 28.51], [-4.4, 3.13, 27.73], [-3.2, -1.41, 26.47], [-5.29, 0.78, 26.73]], "largest_force_eV_per_A": 0.045}, "run_times": ["structure search with the learned potential PET-MAD and D3 (74 atoms): 115 s on 16 vCPUs (AMD EPYC).", "r²SCAN+rVV10 potentials and edges of a bulk crystal in our DFT code (3 atoms): 9 s on 16 vCPUs (Intel Xeon).", "HSE06 band edges of a bulk crystal in our DFT code (3 atoms): 5 s on 16 vCPUs (Intel Xeon).", "r²SCAN+rVV10 relaxation of a slab in our DFT code, 3 runs (20 to 74 atoms): 32 to 212 s each on 16 vCPUs (AMD EPYC).", "r²SCAN+rVV10 single point of a slab in our DFT code, 3 runs (20 to 74 atoms): 20 to 138 s each on 16 vCPUs (AMD EPYC, Intel Xeon)."]}